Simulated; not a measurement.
{"material": "Pnma MoO₃(100) on Pm-3m Na₃OCl(110)", "family": "junctions of semiconductors and insulators", "design": {"substrate": "Na3OCl", "film": "MoO3", "fit": 1}, "method": "One abrupt interface between two stoichiometric slabs in vacuum, at 0 K, with the film strained to the substrate. Indices are on the axes of each space group's standard setting. Each crystal was relaxed beforehand in r²SCAN+rVV10 in VASP. The learned potential PET-MAD ranked its faces and endings, and with D3 chose the arrangement, and but for magnetic metals and some other magnets set the film's thinning and inner displacements and each slab's far face, which DFT holds as they are. r²SCAN+rVV10 in our DFT code (PAW, 480 eV, dipole correction) relaxed up to 6 Å on each side of the interface, and the same atoms of each slab alone, for up to three pairs of endings. The values are those of the pair with the highest work of separation less the cost of its two cuts, which is the potential's less what the bare slabs gain in DFT. Band edges are those of the unstrained bulk crystals in HSE06, plus any spin–orbit shift from r²SCAN in VASP, lined up by the atoms' potentials in each slab's middle, and followed to the interface along any field there.", "check_against_measurements": {"summary": "The valence offsets were compared with published measurements on 103 pairs, whatever face was measured, and the conduction offsets on 40, many of them derived from measured gaps. They were 0.91 and 0.93 eV off (root mean square). Half of the valence offsets were within 0.38 eV, but 19 missed by over 1 eV, and the worst by 3.9 eV. Sorted afterwards, those with a face that is said to be made neutral by a partly filled plane, or with a warning of a field, did no better than predicting no change, and those with a gap of over 6 eV were about 1.2 eV off. The work and the dipole are unchecked. About a fifth of the library was added after this comparison: most of its magnets, ordered alloys and semimetals, every crystal of over 24 atoms, and those with Pr, Nd or a noble gas.", "properties": {"valence offset": {"bar": "missed, with a mean error in a change of 0.92 eV, against a bar of 0.35 and 1.76 for predicting no change", "least_change_taken_as_resolved": "0.95 eV"}, "conduction offset": {"bar": "missed, with a mean error in a change of 0.70 eV, against a bar of 0.35 and 1.42 for predicting no change", "least_change_taken_as_resolved": "0.95 eV"}}}, "warnings": ["Nothing tests how far the two crystals would react in time, or whether this interface could be grown. Other faces, endings or oxygen contents can give very different values."], "caution": "Some of these results are doubtful; see the notes after them.", "substrate": {"formula": "Na3OCl", "space_group": "Pm-3m", "lattice_lengths_A": [4.433, 4.433, 4.433], "face": "(110)", "cells_in_the_ending": 1, "outer_planes_before_relaxing": "Na, NaOCl at 1.6 Å (the cut goes through a plane of Na₂, and leaves it partly filled, with Na)", "on_the_relaxed_bare_face": "each element's outermost atom lies at a depth of 0.0 Å for Na, 1.0 Å for O and 1.0 Å for Cl", "hse06_gap_eV": 3.66, "r2scan_rvv10_gap_without_spin_orbit_coupling_eV": 2.75, "spin_orbit_coupling_included": false, "bare_ionisation_energy_eV": 3.74, "bare_electron_affinity_eV": 0.07}, "film": {"formula": "MoO3", "space_group": "Pnma", "lattice_lengths_A": [13.616, 3.687, 3.901], "face": "(100)", "cells_in_the_ending": 1, "outer_planes_before_relaxing": "O, MoO at 1.8 Å, O at 2.2 Å", "on_the_relaxed_bare_face": "each element's outermost atom lies at a depth of 0.0 Å for O and 1.7 Å for Mo", "note": "The lattice lengths are the unstrained crystal's, and the bare levels the strained film's.", "hse06_gap_eV": 3.2, "r2scan_rvv10_gap_without_spin_orbit_coupling_eV": 2.25, "spin_orbit_coupling_included": true, "bare_ionisation_energy_eV": 9.53, "bare_electron_affinity_eV": 6.33}, "fit": "6 cells of MoO₃(100) on 3 of Na₃OCl(110), with [001] along [1-11], in 83.4 Å² and 234 atoms; the film is strained by −1.6% and −1.8% in the plane and +2.3% along its normal", "values": {"valence_offset_eV": -2.19, "conduction_offset_eV": -2.65, "work_of_separation_J_per_m2": 0.7, "shortest_distance_across_A": 2.23, "interface_dipole_eV": 3.61, "alignment": "staggered (type II), with the lower conduction edge in MoO₃ and the higher valence edge in Na₃OCl"}, "standard_errors": {}, "definitions": {"valence_offset_eV": "The film's valence edge less the substrate's.", "conduction_offset_eV": "The film's conduction edge less the substrate's.", "work_of_separation_J_per_m2": "The energy to part the interface into two relaxed slabs, with the film still strained.", "shortest_distance_across_A": "The shortest distance between an atom of the substrate and one of the film.", "interface_dipole_eV": "How far joining raises the film's levels against the substrate's, from where a common vacuum level puts them."}, "search": ["the learned potential PET-MAD, with D3's dispersion, relaxed 32 placings, and has a work of separation of 0.98 J/m² for this one", "Na₃OCl ends, before relaxing and in one cell of its face, in Na, NaOCl at 1.6 Å (the cut goes through a plane of Na₂, and leaves it partly filled, with Na)", "MoO₃ ends, before relaxing and in one cell of its face, in O, MoO at 1.8 Å, O at 2.2 Å"], "other_endings": [], "bonding": "shortest distance across 2.23 Å (O–Na, the film's atom first); contacts within 1.17 times their covalent radii and 0.7 Å of both atoms' shortest: O–Na 9.6 per nm² at 2.23–2.58 Å", "structure": {"cell_A": [[4.433, 6.269, 0.0], [-8.865, 6.269, 0.0], [0.0, 0.0, 53.76]], "symbols": "Na Na O Cl Na Na Na O Cl Na Na Na O Cl Na Na Na O Cl Na Na Na O Cl Na Na Na O Cl Na Na Na O Cl Na Na Na O Cl Na Na Na O Cl Na Na Na O Cl Na Na Na O Cl Na Na Na O Cl Na Na Na O Cl Na Na Na O Cl Na Na Na O Cl Na Na Na O Cl Na Na Na O Cl Na Na Na O Cl Na O Mo O O O O Mo O O Mo O O O O Mo O O Mo O O O O Mo O O Mo O O O O Mo O O Mo O O O O Mo O O Mo O O O O Mo O O Mo O O O O Mo O O Mo O O O O Mo O O Mo O O O O Mo O O Mo O O O O Mo O O Mo O O O O Mo O O Mo O O O O Mo O O Mo O O O O Mo O O Mo O O O O Mo O O Mo O O O O Mo O O Mo O O O O Mo O O Mo O O O O Mo O O Mo O O O O Mo O", "substrate_atoms": 90, "positions_from_the_learned_potential_A": [[-2.21, 8.22, 6.91], [-4.43, 5.99, 7.75], [-2.21, 6.33, 7.92], [-4.43, 9.42, 7.95], [-2.21, 10.79, 9.27], [-2.22, 7.56, 9.76], [-4.43, 9.43, 11.04], [-2.21, 9.39, 11.03], [-4.44, 6.25, 11.13], [-2.22, 7.84, 12.63], [-6.65, 4.7, 12.63], [-4.43, 6.27, 14.2], [-2.22, 6.27, 14.2], [-4.43, 9.4, 14.2], [-6.65, 4.7, 15.76], [-2.22, 7.84, 15.76], [-4.43, 9.4, 17.33], [-2.22, 9.4, 17.33], [-4.43, 6.27, 17.33], [-2.22, 7.84, 18.9], [-6.65, 4.7, 18.9], [-4.43, 6.31, 20.52], [-2.22, 6.26, 20.45], [-4.43, 9.42, 20.21], [-2.17, 10.79, 21.93], [-2.2, 7.64, 22.29], [-4.41, 8.93, 24.17], [-2.21, 9.4, 23.63], [-4.41, 6.15, 23.33], [-6.71, 4.93, 24.92], [-6.64, 8.22, 6.91], [-4.43, 12.26, 7.75], [-6.65, 6.33, 7.92], [0.0, 3.15, 7.95], [2.22, 4.52, 9.27], [-6.65, 7.56, 9.76], [0.0, 3.16, 11.04], [-6.65, 9.39, 11.03], [-4.44, 12.52, 11.13], [-6.65, 7.84, 12.63], [2.22, 4.7, 12.63], [0.0, 0.0, 14.2], [-6.65, 6.27, 14.2], [0.0, 3.13, 14.2], [2.22, 4.7, 15.76], [-6.65, 7.84, 15.76], [0.0, 3.13, 17.33], [2.22, 3.13, 17.33], [0.0, 0.0, 17.33], [-6.65, 7.84, 18.9], [2.22, 4.7, 18.9], [0.01, 0.03, 20.55], [-6.64, 6.26, 20.45], [0.01, 3.16, 20.21], [2.24, 4.48, 21.87], [-6.6, 7.61, 22.3], [0.03, 2.74, 24.02], [-6.6, 9.4, 23.6], [-4.4, 12.47, 23.35], [2.4, 4.95, 24.79], [-2.21, 1.95, 6.91], [0.0, 5.99, 7.75], [2.22, 6.33, 7.92], [-4.43, 3.15, 7.95], [-2.21, 4.52, 9.27], [2.21, 7.56, 9.76], [-4.43, 3.16, 11.04], [-2.21, 3.12, 11.03], [-0.0, 6.25, 11.13], [-2.22, 1.57, 12.63], [-2.22, 4.7, 12.63], [0.0, 6.27, 14.2], [2.22, 6.27, 14.2], [-4.43, 3.13, 14.2], [-2.22, 4.7, 15.76], [-2.22, 1.57, 15.76], [-4.43, 3.13, 17.33], [-2.22, 3.13, 17.33], [0.0, 6.27, 17.33], [-2.22, 1.57, 18.9], [-2.22, 4.7, 18.9], [-0.0, 6.24, 20.54], [2.22, 6.25, 20.46], [-4.44, 3.16, 20.2], [-2.32, 4.5, 21.9], [2.18, 7.6, 22.3], [-0.01, 8.94, 24.24], [-2.24, 3.11, 23.59], [-0.0, 6.12, 23.36], [-2.08, 4.94, 24.8], [-1.84, 4.34, 46.85], [-1.76, 4.45, 45.19], [-0.75, 5.86, 44.94], [-0.44, 3.17, 44.61], [0.33, 7.39, 42.75], [0.65, 4.7, 42.44], [1.64, 6.11, 42.18], [1.72, 6.22, 40.52], [-0.88, 5.71, 39.84], [-0.96, 5.6, 38.17], [0.24, 7.32, 37.92], [0.67, 4.79, 37.6], [-0.78, 5.81, 35.75], [-0.34, 3.28, 35.44], [0.86, 5.01, 35.19], [0.76, 4.9, 33.52], [-1.84, 4.38, 32.91], [-1.77, 4.46, 31.25], [-0.75, 5.87, 30.96], [-0.47, 3.18, 30.67], [0.32, 7.42, 28.69], [0.64, 4.72, 28.46], [1.62, 6.15, 28.19], [1.66, 6.2, 26.5], [0.38, 7.47, 46.85], [0.46, 7.58, 45.19], [-2.97, 2.73, 44.94], [1.78, 6.3, 44.61], [-1.89, 4.25, 42.75], [-1.57, 1.56, 42.44], [-0.57, 2.98, 42.18], [-0.5, 3.08, 40.52], [-3.1, 2.57, 39.84], [-3.18, 2.46, 38.17], [-1.97, 4.19, 37.92], [-1.54, 1.66, 37.6], [-2.99, 2.68, 35.75], [1.87, 6.42, 35.44], [-1.36, 1.87, 35.19], [-1.45, 1.76, 33.52], [0.38, 7.52, 32.91], [0.43, 7.61, 31.25], [-3.02, 2.78, 30.97], [1.79, 6.38, 30.6], [-1.91, 4.26, 28.69], [-1.58, 1.62, 28.22], [-0.58, 3.04, 28.07], [-0.49, 3.31, 26.39], [1.12, 2.25, 46.85], [1.2, 2.36, 45.19], [2.21, 3.77, 44.94], [-6.35, 7.35, 44.61], [3.29, 5.3, 42.75], [-5.26, 8.88, 42.44], [-4.27, 10.29, 42.18], [-4.19, 10.4, 40.52], [2.08, 3.62, 39.84], [1.99, 3.51, 38.17], [3.2, 5.23, 37.92], [-5.24, 8.97, 37.6], [2.18, 3.72, 35.75], [-6.25, 7.46, 35.44], [-5.05, 9.19, 35.19], [-5.15, 9.08, 33.52], [1.11, 2.29, 32.91], [1.18, 2.38, 31.26], [2.16, 3.81, 30.95], [-6.36, 7.4, 30.67], [3.28, 5.34, 28.68], [-5.33, 8.94, 28.25], [-4.29, 10.34, 28.14], [-4.17, 10.52, 26.43], [3.34, 5.38, 46.85], [3.42, 5.49, 45.19], [-0.01, 0.64, 44.94], [-4.13, 10.48, 44.61], [1.07, 2.16, 42.75], [-7.48, 5.74, 42.44], [-6.48, 7.16, 42.18], [-6.41, 7.26, 40.52], [-0.14, 0.48, 39.84], [-0.22, 0.37, 38.17], [0.98, 2.1, 37.92], [-7.45, 5.84, 37.6], [-0.04, 0.59, 35.75], [-4.04, 10.6, 35.44], [-7.27, 6.05, 35.19], [-7.36, 5.94, 33.52], [3.33, 5.43, 32.91], [3.4, 5.51, 31.25], [-0.01, 0.65, 30.96], [-4.15, 10.51, 30.59], [1.03, 2.16, 28.59], [-7.47, 5.75, 28.38], [-6.49, 7.17, 28.07], [-6.39, 7.14, 26.38], [-4.79, 6.42, 46.85], [-4.71, 6.54, 45.19], [-3.7, 7.95, 44.94], [-3.39, 5.26, 44.61], [-2.62, 9.48, 42.75], [-2.31, 6.79, 42.44], [-1.31, 8.2, 42.18], [-1.23, 8.31, 40.52], [-3.83, 7.8, 39.84], [-3.92, 7.69, 38.17], [-2.71, 9.41, 37.92], [-2.28, 6.88, 37.6], [-3.73, 7.9, 35.75], [-3.3, 5.37, 35.44], [-2.1, 7.1, 35.19], [-2.19, 6.99, 33.52], [-4.8, 6.47, 32.91], [-4.74, 6.57, 31.25], [-3.74, 7.99, 30.97], [-3.38, 5.33, 30.58], [-2.7, 9.46, 28.68], [-2.3, 6.81, 28.24], [-1.31, 8.26, 28.16], [-1.12, 8.5, 26.49], [-2.57, 9.56, 46.85], [-2.5, 9.67, 45.19], [-5.92, 4.82, 44.94], [-1.18, 8.39, 44.61], [-4.84, 6.34, 42.75], [-4.53, 3.65, 42.44], [-3.53, 5.07, 42.18], [-3.45, 5.17, 40.52], [-6.05, 4.66, 39.84], [-6.13, 4.55, 38.17], [-4.93, 6.28, 37.92], [-4.5, 3.75, 37.6], [-5.95, 4.77, 35.75], [-1.08, 8.51, 35.44], [-4.31, 3.96, 35.19], [-4.41, 3.85, 33.52], [-2.58, 9.6, 32.91], [-2.52, 9.69, 31.25], [-5.94, 4.83, 30.95], [-1.21, 8.41, 30.61], [-4.85, 6.42, 28.69], [-4.58, 3.71, 28.55], [-3.56, 5.09, 28.23], [-3.56, 5.09, 26.53]], "relaxed_positions_A": [[-2.21, 8.22, 6.91], [-4.43, 5.99, 7.75], [-2.21, 6.33, 7.92], [-4.43, 9.42, 7.95], [-2.21, 10.79, 9.27], [-2.22, 7.56, 9.76], [-4.43, 9.43, 11.04], [-2.21, 9.39, 11.03], [-4.44, 6.25, 11.13], [-2.22, 7.84, 12.63], [-6.65, 4.7, 12.63], [-4.43, 6.27, 14.2], [-2.22, 6.27, 14.2], [-4.43, 9.4, 14.2], [-6.65, 4.7, 15.76], [-2.22, 7.84, 15.76], [-4.43, 9.4, 17.33], [-2.22, 9.4, 17.33], [-4.43, 6.27, 17.33], [-2.22, 7.84, 18.9], [-6.65, 4.7, 18.9], [-4.42, 6.34, 20.53], [-2.21, 6.26, 20.49], [-4.43, 9.41, 20.3], [-2.16, 10.81, 21.96], [-2.19, 7.67, 22.32], [-4.39, 8.95, 24.29], [-2.2, 9.47, 23.71], [-4.39, 6.19, 23.38], [-6.68, 5.09, 25.02], [-6.64, 8.22, 6.91], [-4.43, 12.26, 7.75], [-6.65, 6.33, 7.92], [0.0, 3.15, 7.95], [2.22, 4.52, 9.27], [-6.65, 7.56, 9.76], [0.0, 3.16, 11.04], [-6.65, 9.39, 11.03], [-4.44, 12.52, 11.13], [-6.65, 7.84, 12.63], [2.22, 4.7, 12.63], [0.0, 0.0, 14.2], [-6.65, 6.27, 14.2], [0.0, 3.13, 14.2], [2.22, 4.7, 15.76], [-6.65, 7.84, 15.76], [0.0, 3.13, 17.33], [2.22, 3.13, 17.33], [0.0, 0.0, 17.33], [-6.65, 7.84, 18.9], [2.22, 4.7, 18.9], [0.01, 0.04, 20.56], [-6.64, 6.26, 20.48], [0.01, 3.15, 20.3], [2.23, 4.46, 21.89], [-6.58, 7.63, 22.31], [0.04, 2.7, 24.14], [-6.59, 9.4, 23.65], [-4.39, 12.5, 23.4], [2.45, 4.97, 24.85], [-2.21, 1.95, 6.91], [0.0, 5.99, 7.75], [2.22, 6.33, 7.92], [-4.43, 3.15, 7.95], [-2.21, 4.52, 9.27], [2.21, 7.56, 9.76], [-4.43, 3.16, 11.04], [-2.21, 3.12, 11.03], [-0.0, 6.25, 11.13], [-2.22, 1.57, 12.63], [-2.22, 4.7, 12.63], [0.0, 6.27, 14.2], [2.22, 6.27, 14.2], [-4.43, 3.13, 14.2], [-2.22, 4.7, 15.76], [-2.22, 1.57, 15.76], [-4.43, 3.13, 17.33], [-2.22, 3.13, 17.33], [0.0, 6.27, 17.33], [-2.22, 1.57, 18.9], [-2.22, 4.7, 18.9], [-0.0, 6.26, 20.56], [2.22, 6.25, 20.49], [-4.43, 3.14, 20.31], [-2.31, 4.51, 21.93], [2.19, 7.62, 22.3], [0.01, 8.99, 24.33], [-2.22, 3.12, 23.64], [0.01, 6.15, 23.41], [-1.95, 4.91, 24.93], [-1.93, 4.27, 46.7], [-1.85, 4.38, 45.04], [-0.84, 5.79, 44.79], [-0.53, 3.1, 44.46], [0.24, 7.32, 42.59], [0.56, 4.63, 42.28], [1.55, 6.04, 42.03], [1.63, 6.15, 40.36], [-0.97, 5.64, 39.68], [-1.05, 5.53, 38.01], [0.15, 7.25, 37.76], [0.58, 4.72, 37.44], [-0.87, 5.74, 35.6], [-0.43, 3.21, 35.28], [0.77, 4.94, 35.03], [0.67, 4.83, 33.36], [-1.93, 4.31, 32.76], [-1.84, 4.43, 31.09], [-0.82, 5.83, 30.85], [-0.53, 3.14, 30.5], [0.21, 7.36, 28.74], [0.59, 4.77, 28.35], [1.76, 6.42, 28.13], [1.65, 6.31, 26.44], [0.29, 7.4, 46.7], [0.37, 7.51, 45.04], [-3.06, 2.66, 44.79], [1.69, 6.24, 44.46], [-1.98, 4.19, 42.59], [-1.66, 1.5, 42.28], [-0.66, 2.91, 42.03], [-0.59, 3.01, 40.36], [-3.19, 2.5, 39.68], [-3.27, 2.4, 38.01], [-2.06, 4.12, 37.76], [-1.63, 1.59, 37.44], [-3.08, 2.61, 35.6], [1.78, 6.35, 35.28], [-1.45, 1.8, 35.03], [-1.54, 1.7, 33.36], [0.28, 7.45, 32.76], [0.36, 7.57, 31.09], [-3.08, 2.73, 30.85], [1.72, 6.33, 30.51], [-2.0, 4.23, 28.71], [-1.63, 1.65, 28.25], [-0.44, 3.29, 28.08], [-0.51, 3.34, 26.38], [1.03, 2.18, 46.7], [1.11, 2.29, 45.04], [2.12, 3.7, 44.79], [-6.44, 7.28, 44.46], [3.2, 5.23, 42.59], [-5.35, 8.81, 42.28], [-4.36, 10.22, 42.03], [-4.28, 10.33, 40.36], [1.99, 3.55, 39.68], [1.9, 3.44, 38.01], [3.11, 5.16, 37.76], [-5.33, 8.9, 37.44], [2.09, 3.65, 35.6], [-6.34, 7.39, 35.28], [-5.14, 9.12, 35.03], [-5.24, 9.01, 33.36], [1.02, 2.22, 32.76], [1.1, 2.33, 31.09], [2.1, 3.76, 30.84], [-6.44, 7.35, 30.49], [3.2, 5.29, 28.65], [-5.33, 8.92, 28.19], [-4.18, 10.54, 28.04], [-4.23, 10.52, 26.33], [3.25, 5.31, 46.7], [3.32, 5.42, 45.04], [-0.1, 0.57, 44.79], [-4.22, 10.41, 44.46], [0.98, 2.1, 42.59], [-7.57, 5.68, 42.28], [-6.57, 7.09, 42.03], [-6.5, 7.19, 40.36], [-0.23, 0.41, 39.68], [-0.31, 0.31, 38.01], [0.89, 2.03, 37.76], [-7.54, 5.77, 37.44], [-0.13, 0.52, 35.6], [-4.13, 10.53, 35.28], [-7.36, 5.98, 35.03], [-7.45, 5.87, 33.36], [3.24, 5.36, 32.76], [3.33, 5.46, 31.09], [-0.09, 0.61, 30.84], [-4.22, 10.47, 30.49], [0.96, 2.14, 28.58], [-7.51, 5.74, 28.27], [-6.38, 7.39, 28.04], [-6.4, 7.2, 26.36], [-4.88, 6.36, 46.7], [-4.8, 6.47, 45.04], [-3.79, 7.88, 44.79], [-3.48, 5.19, 44.46], [-2.71, 9.41, 42.59], [-2.4, 6.72, 42.28], [-1.4, 8.13, 42.03], [-1.33, 8.24, 40.36], [-3.92, 7.73, 39.68], [-4.01, 7.62, 38.01], [-2.8, 9.34, 37.76], [-2.37, 6.81, 37.44], [-3.82, 7.83, 35.6], [-3.39, 5.3, 35.28], [-2.19, 7.03, 35.03], [-2.28, 6.92, 33.36], [-4.89, 6.4, 32.76], [-4.81, 6.52, 31.09], [-3.82, 7.94, 30.85], [-3.47, 5.28, 30.52], [-2.76, 9.4, 28.64], [-2.38, 6.76, 28.19], [-1.37, 8.23, 28.11], [-1.13, 8.42, 26.44], [-2.66, 9.49, 46.7], [-2.59, 9.6, 45.04], [-6.01, 4.75, 44.79], [-1.27, 8.32, 44.46], [-4.93, 6.28, 42.59], [-4.62, 3.59, 42.28], [-3.62, 5.0, 42.03], [-3.54, 5.1, 40.36], [-6.14, 4.59, 39.68], [-6.22, 4.49, 38.01], [-5.02, 6.21, 37.76], [-4.59, 3.68, 37.44], [-6.04, 4.7, 35.6], [-1.17, 8.44, 35.28], [-4.4, 3.89, 35.03], [-4.5, 3.78, 33.36], [-2.67, 9.54, 32.76], [-2.59, 9.65, 31.09], [-6.02, 4.79, 30.84], [-1.3, 8.35, 30.52], [-4.93, 6.32, 28.7], [-4.64, 3.65, 28.46], [-3.62, 5.07, 28.15], [-3.62, 5.06, 26.45]], "largest_force_eV_per_A": 0.14}, "notes_on_the_results": {"warnings": ["The slab of Na₃OCl carries a field, by which its levels are put 0.19 eV higher at the interface than in its middle. The values are less sure for that.", "Na₃OCl's bare levels, and so the dipole, are those of its partly filled plane, and may be far from a real surface's. So may the line-up, where the crystals hardly bond.", "The joined cell has next to no gap in r²SCAN, so the offsets depend on how the states there are filled."]}, "run_times": ["structure search with the learned potential PET-MAD and D3 (234 atoms): 1,367 s on 16 vCPUs (AMD EPYC).", "r²SCAN+rVV10 potentials and edges of a bulk crystal in our DFT code, 2 runs (5 to 16 atoms): 4 to 6 s each on 16 vCPUs (AMD EPYC).", "HSE06 band edges of a bulk crystal in our DFT code, 2 runs (5 to 16 atoms): 7 to 13 s each on 16 vCPUs (AMD EPYC, Intel Xeon).", "r²SCAN+rVV10 relaxation of a slab in our DFT code, 3 runs (90 to 234 atoms): 66 to 2,818 s each on 16 vCPUs (AMD EPYC, Intel Xeon).", "r²SCAN+rVV10 single point of a slab in our DFT code, 3 runs (90 to 234 atoms): 21 to 694 s each on 16 vCPUs (AMD EPYC, Intel Xeon)."]}